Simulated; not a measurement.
{"formula": "Fr2LiAs", "space_group": "Cmcm", "property": "band gap", "method": {"name": "HSE06, without phonons or spin–orbit coupling, but for the values that name the coupling", "program": "dft", "known_error": "In our tests on 27 semiconductors to which it gave under 1 eV, HSE06 missed the measured gap by 0.2 eV on average."}, "notes": ["The change that spin–orbit coupling makes to the gap is from HSE06 made self-consistent with it.", "The remaining notes are on the crystal's structure and ground state.", "Nearly all the compounds of Fr from which the hull is built are copies of like elements' compounds, so a missing competing phase is likelier than usual."], "structure": {"cell": {"a": 11.496, "b": 8.042, "c": 6.626}, "sites": [["Fr", "8g", 0.1678, 0.354, 0.25], ["Li", "4a", 0, 0, 0], ["As", "4c", 0, 0.772, 0.25]], "relaxed_in": "r²SCAN+rVV10", "starting_structure": "a guess, made by putting other elements into another crystal's structure, with its cell estimated from like compounds, by learned potentials and a fit to DFT's volumes"}, "values": {"band_gap_eV": 0.93, "gap_type": "direct", "valence_top_at": "Γ", "conduction_bottom_at": "Γ", "least_direct_gap_eV": 0.93, "band_gap_with_spin_orbit_eV": 0.94, "least_direct_gap_with_spin_orbit_eV": 0.94}, "ground_state": {"method": "r²SCAN+rVV10", "program": "dft", "energy_above_hull_meV_per_atom": 0, "band_gap_eV": 0.78, "band_gap_with_spin_orbit_eV": 0.8, "magnetic_order": "none"}, "run_times": {"this_property": ["HSE06 single point with band energies (8 atoms, 60 k-points, bands at 5 k-points): 26 s on 32 vCPUs (Intel Xeon).", "HSE06 single point (8 atoms, 3×3×3 k-mesh): 15 s on 16 vCPUs (Intel Xeon).", "HSE06+SOC single point (8 atoms, 3×3×3 k-mesh): 4.8 min on 32 vCPUs (Intel Xeon).", "Together these used 2.9 vCPU-hours."]}}